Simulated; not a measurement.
{"series": "Diffusion of Mn in place of Si, with one Si vacancy, along grain boundaries of CoSi2 (fluorite)", "what_changes": "the boundary", "about": "These values are gathered from the members' own records, and the series may have further members that aren't given here. A pair of members is compared in the methods that have both. The methods disagree on it if two put it in opposite orders, each by more than any stated margin, and it's otherwise too close to tell if one is within that margin. Signs are counted likewise. A percentage is null where the mean size is within the margin. Agreement between methods doesn't show that they're right.", "quantities": [{"quantity": "migration barrier in the easiest direction, in eV", "methods_and_checks": ["r²SCAN forms and saddles in the DFT code, from a learned potential's search, with the other methods as single points on those structures, scaled to their own lattices. They're at 0 K, with one defect in a small periodic cell. Each migration barrier counts from the lowest state in its own cell, so a boundary that binds the mover can have a higher one than the crystal and still carry more. A migration barrier leaves out the cost of forming the defect. Antisites weren't sought beside a guest, while one of the host's own defects stands for any small group that was found with that atom less or more. Too few measurements could be compared to pass or fail our migration barriers in conducting compounds. The mean error of r²SCAN was 1.56 eV for 3 loosely measured activation energies of guests in films of TiN (205% of their size, with all of ours too high). Such measurements disagree widely, and a film may have open gaps between its grains. "], "members": [{"member": "Σ11 (113)[1-10] symmetric tilt boundary", "note": "At the boundary a lone Si vacancy's lowest form has antisites in r²SCAN. Those weren't sought systematically beside the guest, so the pair may be only metastable, and its values don't compare with that vacancy's.", "r²SCAN": 2.77, "PBEsol": 2.18, "RPBE": 2.18}, {"member": "Σ5 (310)[001] symmetric tilt boundary", "note": "At the boundary a lone Si vacancy's lowest form has antisites in r²SCAN. Those weren't sought systematically beside the guest, so the pair may be only metastable, and its values don't compare with that vacancy's.", "r²SCAN": 2.22, "PBEsol": 1.89, "RPBE": 1.75}], "agreement": {"margin": 0.05, "PBEsol against r²SCAN": {"on_each_member's_sign": {"agree": 2, "disagree": 0}, "on_each_pair's_order": {"agree": 1, "disagree": 0}, "mean_difference": -0.46, "mean_absolute_difference_as_percent_of_the_mean_size": 18.4, "mean_absolute_difference_in_changes_between_members_as_percent_of_their_mean_size": 47.3}, "RPBE against r²SCAN": {"on_each_member's_sign": {"agree": 2, "disagree": 0}, "on_each_pair's_order": {"agree": 1, "disagree": 0}, "mean_difference": -0.53, "mean_absolute_difference_as_percent_of_the_mean_size": 21.2, "mean_absolute_difference_in_changes_between_members_as_percent_of_their_mean_size": 21.8}}}, {"quantity": "segregation energy of the lowest state, in eV (negative where it's bound)", "methods_and_checks": ["r²SCAN forms and saddles in the DFT code, from a learned potential's search, with the other methods as single points on those structures, scaled to their own lattices. They're at 0 K, with one defect in a small periodic cell. Each migration barrier counts from the lowest state in its own cell, so a boundary that binds the mover can have a higher one than the crystal and still carry more. A migration barrier leaves out the cost of forming the defect. Antisites weren't sought beside a guest, while one of the host's own defects stands for any small group that was found with that atom less or more. Too few measurements could be compared to pass or fail our migration barriers in conducting compounds. The mean error of r²SCAN was 1.56 eV for 3 loosely measured activation energies of guests in films of TiN (205% of their size, with all of ours too high). Such measurements disagree widely, and a film may have open gaps between its grains. "], "members": [{"member": "Σ11 (113)[1-10] symmetric tilt boundary", "note": "At the boundary a lone Si vacancy's lowest form has antisites in r²SCAN. Those weren't sought systematically beside the guest, so the pair may be only metastable, and its values don't compare with that vacancy's.", "r²SCAN": -3.12, "PBEsol": -2.78, "RPBE": -2.51}, {"member": "Σ5 (310)[001] symmetric tilt boundary", "note": "At the boundary a lone Si vacancy's lowest form has antisites in r²SCAN. Those weren't sought systematically beside the guest, so the pair may be only metastable, and its values don't compare with that vacancy's.", "r²SCAN": -2.52, "PBEsol": -1.97, "RPBE": -1.8}], "agreement": {"margin": 0.05, "PBEsol against r²SCAN": {"on_each_member's_sign": {"agree": 2, "disagree": 0}, "on_each_pair's_order": {"agree": 1, "disagree": 0}, "mean_difference": 0.445, "mean_absolute_difference_as_percent_of_the_mean_size": 15.8, "mean_absolute_difference_in_changes_between_members_as_percent_of_their_mean_size": 35.0}, "RPBE against r²SCAN": {"on_each_member's_sign": {"agree": 2, "disagree": 0}, "on_each_pair's_order": {"agree": 1, "disagree": 0}, "mean_difference": 0.665, "mean_absolute_difference_as_percent_of_the_mean_size": 23.6, "mean_absolute_difference_in_changes_between_members_as_percent_of_their_mean_size": 18.3}}}, {"quantity": "migration barrier in the easiest direction less the perfect crystal's, in eV", "methods_and_checks": ["r²SCAN forms and saddles in the DFT code, from a learned potential's search, with the other methods as single points on those structures, scaled to their own lattices. They're at 0 K, with one defect in a small periodic cell. Each migration barrier counts from the lowest state in its own cell, so a boundary that binds the mover can have a higher one than the crystal and still carry more. A migration barrier leaves out the cost of forming the defect. Antisites weren't sought beside a guest, while one of the host's own defects stands for any small group that was found with that atom less or more. Too few measurements could be compared to pass or fail our migration barriers in conducting compounds. The mean error of r²SCAN was 1.56 eV for 3 loosely measured activation energies of guests in films of TiN (205% of their size, with all of ours too high). Such measurements disagree widely, and a film may have open gaps between its grains. "], "members": [{"member": "Σ11 (113)[1-10] symmetric tilt boundary", "note": "At the boundary a lone Si vacancy's lowest form has antisites in r²SCAN. Those weren't sought systematically beside the guest, so the pair may be only metastable, and its values don't compare with that vacancy's.", "r²SCAN": 1.11, "PBEsol": 0.72, "RPBE": 0.83}, {"member": "Σ5 (310)[001] symmetric tilt boundary", "note": "At the boundary a lone Si vacancy's lowest form has antisites in r²SCAN. Those weren't sought systematically beside the guest, so the pair may be only metastable, and its values don't compare with that vacancy's.", "r²SCAN": 0.56, "PBEsol": 0.43, "RPBE": 0.41}], "agreement": {"margin": 0.05, "PBEsol against r²SCAN": {"on_each_member's_sign": {"agree": 2, "disagree": 0}, "on_each_pair's_order": {"agree": 1, "disagree": 0}, "mean_difference": -0.26, "mean_absolute_difference_as_percent_of_the_mean_size": 31.1, "mean_absolute_difference_in_changes_between_members_as_percent_of_their_mean_size": 47.3}, "RPBE against r²SCAN": {"on_each_member's_sign": {"agree": 2, "disagree": 0}, "on_each_pair's_order": {"agree": 1, "disagree": 0}, "mean_difference": -0.215, "mean_absolute_difference_as_percent_of_the_mean_size": 25.7, "mean_absolute_difference_in_changes_between_members_as_percent_of_their_mean_size": 23.6}}}, {"quantity": "activation energy of that mover's dilute flux in the easiest direction less the perfect crystal's, in eV (with the segregation energy counted)", "methods_and_checks": ["r²SCAN forms and saddles in the DFT code, from a learned potential's search, with the other methods as single points on those structures, scaled to their own lattices. They're at 0 K, with one defect in a small periodic cell. Each migration barrier counts from the lowest state in its own cell, so a boundary that binds the mover can have a higher one than the crystal and still carry more. A migration barrier leaves out the cost of forming the defect. Antisites weren't sought beside a guest, while one of the host's own defects stands for any small group that was found with that atom less or more. Too few measurements could be compared to pass or fail our migration barriers in conducting compounds. The mean error of r²SCAN was 1.56 eV for 3 loosely measured activation energies of guests in films of TiN (205% of their size, with all of ours too high). Such measurements disagree widely, and a film may have open gaps between its grains. "], "members": [{"member": "Σ11 (113)[1-10] symmetric tilt boundary", "note": "At the boundary a lone Si vacancy's lowest form has antisites in r²SCAN. Those weren't sought systematically beside the guest, so the pair may be only metastable, and its values don't compare with that vacancy's.", "r²SCAN": -2.02, "PBEsol": -2.06, "RPBE": -1.68}, {"member": "Σ5 (310)[001] symmetric tilt boundary", "note": "At the boundary a lone Si vacancy's lowest form has antisites in r²SCAN. Those weren't sought systematically beside the guest, so the pair may be only metastable, and its values don't compare with that vacancy's.", "r²SCAN": -1.96, "PBEsol": -1.54, "RPBE": -1.39}], "agreement": {"margin": 0.05, "PBEsol against r²SCAN": {"on_each_member's_sign": {"agree": 2, "disagree": 0}, "on_each_pair's_order": {"agree": 1, "disagree": 0}, "mean_difference": 0.19, "mean_absolute_difference_as_percent_of_the_mean_size": 11.6, "mean_absolute_difference_in_changes_between_members_as_percent_of_their_mean_size": 766.7}, "RPBE against r²SCAN": {"on_each_member's_sign": {"agree": 2, "disagree": 0}, "on_each_pair's_order": {"agree": 1, "disagree": 0}, "mean_difference": 0.455, "mean_absolute_difference_as_percent_of_the_mean_size": 22.9, "mean_absolute_difference_in_changes_between_members_as_percent_of_their_mean_size": 383.3}}}]}